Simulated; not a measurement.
{"property": "local vibrational modes of a defect", "host": "wurtzite GaN", "formula": "GaN", "defect": "Ca on a site of Ga paired with Li on a site of Ga", "symbol": "Ca_Ga–Li_Ga", "charge": "-2", "space_group_of_the_host": "P6_3mc", "series": ["Local modes of Li on a site of Ga paired with another defect, in wurtzite GaN", "Local modes of Ca_Ga–Li_Ga in wurtzite GaN, by charge", "Local modes of Ca_Ga–Li_Ga(-2) across hosts"], "method": "Every value is calculated by DFT, and not measured, in the plane-wave PAW program VASP 6.6.1, and is in the meta-GGA r²SCAN unless it's under another method's name. The cell has 72 sites, on the lattice of r²SCAN in our DFT code, with one mean-value k-point, a cutoff of 500 eV and the PAW files Ca_sv_GW, Ga_d_GW, Li_sv_GW and N_GW_new. Its charge has a uniform background, and its forces no correction for that. Each run began with a rough one in PBEsol, from neutral atoms, whose mismatch in charge can set off a BRMIX warning there. The form and spin that it starts from were the lowest at this charge in HSE06, in a search of many sites, shapes and spins in our DFT code, on an earlier build, in which this charge is stable for some Fermi levels. That leaves out states whose carrier spreads into the host's bands. Such a search misses a lower form in about 4% of cases. r²SCAN relaxed that start, and moved the light atom (Li#1) by ±0.02 Å along three axes. The other force constants began as the perfect supercell's in r²SCAN, with guessed springs for new bonds. Those that a local mode needs were then calculated, by further moves along it, until at least 95% of it lay along calculated moves. That analysis is by our own code. To compare methods, the screened hybrid HSE06 and the GGAs PBEsol and RPBE were each set to relax the defect in that cell, and to move it there along the highest of those modes, up to three (only the highest of a degenerate set), allowing for a small change in their shape. As a check, r²SCAN did the same in a larger cell, of 156 sites. All keep that one lattice. Each method's own would change its values. There is no dispersion term, spin–orbit coupling, temperature or zero-point expansion of the lattice.", "lab_check": "For modes of heavier atoms, r²SCAN passed a check against 45 measured lines in semiconductors, with none in an oxide. It found no mode for one. Its harmonic values of the rest were 2.0% off on average and 9% at worst, and its changes between defects in one host were 8% off, with the right sign in 269 of the 270 that were over 3%. HSE06 was about 2% off, and PBEsol and RPBE 3 to 4% too low. Over both H and heavier atoms, 45 isotope shifts were 4.6% off. Most of the measured lines were read in abstracts, reviews and tables, and no mode in a gap of the host's bands was among them.", "known_error": "In 95 defects in oxides, nitrides and other crystals with wide gaps, a cell of about twice this size changed local modes by 0.5% on average and 2.6% at most, but for one that relaxed otherwise. A 2×2×2 k-mesh changed those of about 120 defects by 0.2% on average and 3% at most. Harder PAW files at 950 eV changed 115 defects' modes by 0.5% on average and 7% at most. Moving every atom changed three defects' by at most 0.2%. A mode near a band's edge can count as local in one cell and not in another, and one can be missed if it's weakly localised, above all in a gap, or if it lies mostly on a displaced neighbour. Under 1,000 cm⁻¹ HSE06's values, which come from its forces, are now and then rough. ", "definitions": "A local mode here lies outside the perfect crystal's phonon bands (over 1% above their top, or in a gap and 2.5% clear of them), and has at least 30% of its kinetic energy on the light atoms and their neighbours. The defect's other atoms may have modes of their own, which are given apart, and only where they were calculated and lie over 2% above the bands. The point group is that of the atoms within about 3 Å of the defect, to 0.05 Å. Modes that it makes degenerate are given as one, at their mean, since the cell's shape and its k-points can split them, and can lower the point group too. Wavenumbers are harmonic unless they're called anharmonic, and are for each element's commonest isotope. Whether a mode shows in infrared absorption or Raman scattering isn't calculated. A light atom's force constants and own wavenumbers are with every other atom held, along its three principal axes, and aren't lines of a spectrum. Its quartiles are those of the wavenumbers among which its kinetic energy along that axis is shared once all atoms move. Inside the host's bands these are rough, since they rest mostly on the perfect crystal's force constants, and are no sharp lines. A small v is a vacancy.", "notes": ["The calculated moves show that the defect has a further mode above the host's bands, higher than any that is listed. It has no value here, as it lies mostly on other atoms, or wasn't calculated in full.", "It may have further local modes, whose calculation didn't settle.", "PBEsol has no value for a mode that may mix strongly with others in that method, or that it found unstable.", "RPBE has no value for a mode that may mix strongly with others in that method, or that it found unstable.", "r²SCAN in the larger cell has no value for a mode that may mix strongly with others in that method, or that it found unstable."], "structure_in_r²SCAN": {"shape": "One Li lies on a 4-fold site of Ga, with 4 N at 1.98 to 2.04 Å. One Ca lies on a 4-fold site of Ga, with 5 N at 2.19 to 2.94 Å. Those two atoms are 3.04 Å apart.", "point_group": "Cs", "atoms_Å": {"Li#1": "0.000 0.000 0.000", "N#2": "-0.031 -1.917 -0.512", "N#3": "1.651 0.972 -0.523", "N#4": "-1.707 0.980 -0.447", "N#5": "0.328 -0.188 2.001", "Ca#6": "-1.524 0.865 2.484", "Ga#7": "1.562 2.732 0.135", "Ga#8": "0.020 -1.911 2.740"}, "largest_force_left_eV/Å": 0.003}, "electrons_in_r²SCAN": {"net_spin_μB": 1, "moments_in_the_atoms'_spheres_μB": {"N#5": 0.56}, "least_gap_within_one_spin_at_the_k_point_eV": 0.87, "energies_of_other_net_spins_above_it_unrelaxed_eV": {"3 μB": 3.44}}, "top_of_the_host's_phonon_bands_in_r²SCAN": "742 cm⁻¹, from the force constants of a perfect cell of 156 sites. Those lack the long-range field of the longest longitudinal optical waves, which may lie higher, or in a gap. Without that field a gap among the optical bands can also close, and a mode in it then isn't listed.", "local_modes": [{"r²SCAN_wavenumber_cm⁻¹": 495, "degeneracy": 1, "lies": "in the gap between the host's phonon bands, from 342 to 538 cm⁻¹", "motion": "It mainly stretches N#4–Li#1.", "shares_of_its_kinetic_energy": {"N#4": 0.42, "N#3": 0.11, "Li#1": 0.11, "N#2": 0.09, "N#5": 0.05}, "moves_for_a_longest_of_1": {"Li#1": "0.46 -0.29 0.47", "N#2": "0.02 -0.43 -0.18", "N#3": "0.42 0.24 -0.20", "N#4": "-0.75 0.44 -0.49", "N#5": "0.08 -0.05 0.32", "Ga#7": "-0.01 -0.05 0.00", "Ga#8": "0.01 0.04 -0.04"}, "changes_of_bonds_with_those_moves": {"Li#1–N#2": 0.31, "Li#1–N#3": 0.4, "Li#1–N#4": 1.6, "Li#1–N#5": -0.23}, "isotopes_in_r²SCAN": [{"change": "⁶Li in place of ⁷Li at Li#1", "wavenumber_cm⁻¹": 501, "shift_cm⁻¹": 5.9}, {"change": "¹⁵N in place of ¹⁴N at N#4", "wavenumber_cm⁻¹": 488, "shift_cm⁻¹": -6.9}], "by_method_cm⁻¹": {"r²SCAN": 495, "HSE06": 496, "PBEsol": 470, "RPBE": 494, "r²SCAN in the larger cell": 499}, "methods'_range_as_%_of_their_mean": 5.2}, {"r²SCAN_wavenumber_cm⁻¹": 476, "degeneracy": 1, "lies": "in the gap between the host's phonon bands, from 342 to 538 cm⁻¹", "motion": "It mainly stretches N#5–Li#1.", "shares_of_its_kinetic_energy": {"N#5": 0.44, "Li#1": 0.39, "Ca#6": 0.04}, "moves_for_a_longest_of_1": {"Li#1": "0.12 -0.10 -0.99", "N#2": "0.01 -0.05 0.01", "N#4": "0.07 -0.04 0.00", "N#5": "-0.21 0.12 0.72", "Ca#6": "0.12 -0.07 -0.04", "Ga#8": "0.01 0.05 -0.04"}, "changes_of_bonds_with_those_moves": {"Li#1–N#2": -0.3, "Li#1–N#3": -0.28, "Li#1–N#4": -0.14, "Li#1–N#5": 1.6}, "direction_of_Li#1's_move": "9° from the c axis", "isotopes_in_r²SCAN": [{"change": "⁶Li in place of ⁷Li at Li#1", "wavenumber_cm⁻¹": 489, "shift_cm⁻¹": 12.7}, {"change": "¹⁵N in place of ¹⁴N at N#5", "wavenumber_cm⁻¹": 469, "shift_cm⁻¹": -7.0}], "by_method_cm⁻¹": {"r²SCAN": 476, "HSE06": 457, "PBEsol": 486, "r²SCAN in the larger cell": 479}, "methods'_range_as_%_of_their_mean": 6.2}, {"r²SCAN_wavenumber_cm⁻¹": 417, "degeneracy": 1, "lies": "in the gap between the host's phonon bands, from 342 to 538 cm⁻¹", "shares_of_its_kinetic_energy": {"Li#1": 0.24, "N#2": 0.16, "N#4": 0.12, "N#5": 0.07, "Ca#6": 0.07, "N#3": 0.07}, "moves_for_a_longest_of_1": {"Li#1": "0.68 -0.63 -0.38", "N#2": "0.02 -0.53 -0.22", "N#3": "0.30 0.14 -0.15", "N#4": "0.39 -0.24 0.18", "N#5": "0.08 -0.05 -0.37", "Ca#6": "-0.17 0.09 0.11", "Ga#8": "0.00 -0.06 0.02"}, "changes_of_bonds_with_those_moves": {"Li#1–N#2": -0.13, "Li#1–N#4": 0.31, "Li#1–N#5": -0.13}, "direction_of_Li#1's_move": "67° from the c axis", "isotopes_in_r²SCAN": [{"change": "⁶Li in place of ⁷Li at Li#1", "wavenumber_cm⁻¹": 424, "shift_cm⁻¹": 6.6}], "by_method_cm⁻¹": {"r²SCAN": 417, "HSE06": 418}, "methods'_range_as_%_of_their_mean": 0.0}, {"r²SCAN_wavenumber_cm⁻¹": 415, "degeneracy": 1, "lies": "in the gap between the host's phonon bands, from 342 to 538 cm⁻¹", "shares_of_its_kinetic_energy": {"Li#1": 0.3, "N#3": 0.22, "N#2": 0.14, "Ga#7": 0.07}, "moves_for_a_longest_of_1": {"Li#1": "-0.63 -0.77 0.02", "N#2": "-0.02 -0.44 -0.16", "N#3": "-0.48 -0.30 0.22", "N#4": "-0.11 0.02 -0.05", "Ga#7": "0.03 0.15 0.03"}, "changes_of_bonds_with_those_moves": {"Li#1–N#2": -0.28, "Li#1–N#3": 0.31}, "direction_of_Li#1's_move": "89° from the c axis", "isotopes_in_r²SCAN": [{"change": "⁶Li in place of ⁷Li at Li#1", "wavenumber_cm⁻¹": 423, "shift_cm⁻¹": 8.0}]}, {"r²SCAN_wavenumber_cm⁻¹": 403, "degeneracy": 1, "lies": "in the gap between the host's phonon bands, from 342 to 538 cm⁻¹", "shares_of_its_kinetic_energy": {"Li#1": 0.44, "N#5": 0.14, "N#4": 0.11, "Ga#8": 0.06, "Ca#6": 0.02}, "moves_for_a_longest_of_1": {"Li#1": "-0.33 0.24 -0.91", "N#3": "0.04 0.03 -0.04", "N#4": "-0.28 0.16 -0.16", "N#5": "-0.06 0.04 -0.40", "Ca#6": "-0.08 0.05 0.00", "Ga#8": "-0.01 -0.09 0.07"}, "changes_of_bonds_with_those_moves": {"Li#1–N#4": -0.25, "Li#1–N#5": 0.57}, "direction_of_Li#1's_move": "24° from the c axis", "isotopes_in_r²SCAN": [{"change": "⁶Li in place of ⁷Li at Li#1", "wavenumber_cm⁻¹": 415, "shift_cm⁻¹": 11.4}]}], "light_atoms_in_r²SCAN": [{"atom": "Li#1", "neighbours_Å": {"N#2": 1.985, "N#3": 1.986, "N#4": 2.018, "N#5": 2.036}, "principal_axes": [{"axis": "0.72 0.69 -0.04", "force_constant_eV/Å²": 6.37, "own_wavenumber_cm⁻¹": 497, "quartiles_cm⁻¹": [420, 540, 540]}, {"axis": "-0.68 0.71 0.18", "force_constant_eV/Å²": 6.19, "own_wavenumber_cm⁻¹": 490, "quartiles_cm⁻¹": [420, 530, 530]}, {"axis": "-0.15 0.10 -0.98", "force_constant_eV/Å²": 5.02, "own_wavenumber_cm⁻¹": 441, "quartiles_cm⁻¹": [400, 420, 480]}]}], "bonds_by_method_Å": {"mean from Li#1 to N#2, N#3, N#4 and N#5": {"r²SCAN": 2.006, "HSE06": 2.019, "PBEsol": 2.007, "RPBE": 1.98, "r²SCAN in the larger cell": 2.009}}, "host_crystal": {"primitive_cell_Å": ["3.1839 0.0000 0.0000", "-1.5920 2.7574 0.0000", "0.0000 0.0000 5.1846"], "supercell_matrices": {"72 sites": [[-2, 1, 1], [2, -1, 1], [3, 3, 1]]}}, "run_times": ["r²SCAN relaxation, force constants and local modes, in VASP, in the small cell (72 atoms): 11,563 s on 16 vCPUs (Intel Xeon).", "HSE06 relaxation and displacements, in VASP, in the small cell (72 atoms): 5,342 s on 32 vCPUs (Intel Xeon).", "PBEsol relaxation and displacements, in VASP, in the small cell (72 atoms): 1,791 s on 16 vCPUs (AMD EPYC).", "RPBE relaxation and displacements, in VASP, in the small cell (72 atoms): 794 s on 16 vCPUs (AMD EPYC).", "r²SCAN relaxation and displacements, in VASP, in the main cell (156 atoms): 10,451 s on 32 vCPUs (AMD EPYC).", "r²SCAN single point at another spin, in VASP, in the small cell (72 atoms): 157 s on 16 vCPUs (AMD EPYC)."]}